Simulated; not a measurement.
{"property": "energy of a planar fault in a random alloy", "host": "Al", "host_structure": "fcc", "alloy": "Al(1−x)Mg(x) at x = 0.083", "fault": "midpoint of the slip by 1/6[1 1 -2] on (1 1 1)", "series": ["The midpoint of the slip by 1/6[1 1 -2] on (1 1 1) in fcc Al(1−x)Mg(x)", "The midpoint of the slip by 1/6[1 1 -2] on (1 1 1) in fcc Al with a guest on a twelfth of the sites of Al"], "definition": "The energy is the excess over the same cell before it slips, for each unit of area. The midpoint lies at or near the top of the slip's barrier. It's the mean over six planes, each slipped in turn, with no atoms changing places, and so with no segregation. The alloy is taken as random, in the host's structure, and needn't be stable so.", "method": "r²SCAN, with plane waves and PAW, in a leaning periodic cell of 72 atoms with no vacuum, and one fault in its 14 Å. The cell is a special quasirandom one of our own making, with as many guests in each plane, annealed so that their pairs, and the changes in those on slipping, are near a random alloy's. Its volume and atoms were relaxed. After each slip the atoms and the cell's height relaxed again, with each atomic plane's centre held sideways. The plane waves faded out smoothly about a cutoff of 300 eV, with Gaussian smearing of 0.2 eV, and energies are taken to zero width. It was relaxed on 4×4×3 k-points, and its energy is on 9×9×6. The DFT code's search for lower electronic states ran on each final structure, on the coarser mesh, and included magnetic ones. PBEsol and RPBE repeated every slip as single points on r²SCAN's structures, at 300 and 300 eV. The structures were scaled by 1.005 for PBEsol and 1.018 for RPBE, which brings the pure host to that functional's own volume. There is no spin–orbit coupling, and no vibration or temperature. r²SCAN took 3 such cells, from different seeds, and the energy is their mean. The other methods took the first alone, and add r²SCAN's change from that to the mean. The details below are the first's.", "known_errors": "The energy of slip hasn't been checked against measurements. Denser k-meshes moved three metallic alloys' energies by about 2 mJ/m² or less, which is up to a third of a small one. Six pure metals in this short cell were within 3 mJ/m² of their own records, which is 16% for Ag. Dilute cells from different seeds can be alike, and then understate the error. ", "fault_energy_mJ_per_m2": {"r2SCAN": 192, "PBEsol": 152, "RPBE": 136}, "by_cell_r2SCAN_mJ_per_m2": [192, 192, 192], "by_slip_mJ_per_m2": {"r2SCAN": [194, 186, 188, 191, 194, 195], "PBEsol": [155, 146, 149, 151, 154, 155], "RPBE": [141, 130, 133, 135, 139, 139]}, "standard_deviation_of_single_slips_r2SCAN_mJ_per_m2": 3.7, "at_the_fault_r2SCAN": {"on_the_coarser_mesh_mJ_per_m2": 168, "bonds_across_a_plane": {"Al–Al": {"count": 20.5, "mean_ang": 2.805}, "Al–Mg": {"count": 4.7, "mean_ang": 2.945}, "Mg–Mg": {"count": 0.5, "mean_ang": 3.157}}}, "before_the_slip_r2SCAN": {"a_ang": 4.033, "a_over_the_host's": 1.0094, "bonds_in_the_cell": {"Al–Al": {"count": 362.0, "mean_ang": 2.846}, "Al–Mg": {"count": 68.0, "mean_ang": 2.883}, "Mg–Mg": {"count": 2.0, "mean_ang": 2.881}}, "mean_bader_charges_e": {"Al": -0.14, "Mg": 1.54}, "cell_ang": [[8.555, -4.939, 0.0], [0.0, 9.878, 0.0], [0.0, 0.0, 13.97]], "atoms_ang": ["Al 1.421 0.821 1.169", "Al 2.842 3.298 1.166", "Al 4.246 0.861 1.186", "Al 5.709 3.299 1.163", "Al 7.160 0.861 1.178", "Al 0.007 8.234 1.164", "Al 1.426 5.763 1.163", "Al 2.821 -1.652 1.171", "Al 4.245 5.727 1.140", "Mg 5.699 -1.644 1.160", "Al 7.159 -4.156 1.140", "Al 0.024 3.294 1.168", "Al 2.830 1.645 3.480", "Al 4.262 4.099 3.471", "Al 5.722 1.642 3.467", "Al 7.144 4.091 3.491", "Al 0.013 6.590 3.488", "Al 1.418 -0.828 3.492", "Al 2.821 6.594 3.487", "Al 4.239 -0.788 3.517", "Mg 5.704 -3.302 3.515", "Al 7.168 -0.794 3.510", "Al 0.024 1.647 3.488", "Al 1.432 4.119 3.493", "Al 0.001 0.007 5.811", "Al 1.407 2.468 5.815", "Al 2.822 -0.028 5.821", "Mg 4.292 2.459 5.826", "Al 5.707 -0.045 5.795", "Al 7.169 2.489 5.794", "Al 0.026 4.935 5.800", "Al 1.424 7.407 5.824", "Al 2.846 4.963 5.811", "Al 4.252 -2.468 5.849", "Al 5.722 4.952 5.852", "Al 7.154 -2.462 5.852", "Al 1.413 0.816 8.129", "Al 2.837 3.321 8.153", "Al 4.255 0.788 8.145", "Al 5.704 3.332 8.178", "Mg 7.129 0.828 8.131", "Al 0.018 8.257 8.150", "Al 1.451 5.770 8.148", "Al 2.840 -1.654 8.153", "Al 4.273 5.763 8.151", "Al 5.694 -1.681 8.149", "Al 7.135 -4.117 8.157", "Al 0.022 3.269 8.153", "Mg 2.854 1.640 10.498", "Al 4.288 4.151 10.484", "Al 5.727 1.684 10.476", "Al 7.135 4.121 10.479", "Al 0.013 6.589 10.500", "Al 1.409 -0.850 10.479", "Al 2.844 6.582 10.472", "Al 4.273 -0.867 10.445", "Al 5.703 -3.301 10.474", "Al 7.147 -0.849 10.467", "Al -0.020 1.635 10.474", "Al 1.411 4.143 10.478", "Al 0.004 -0.002 12.796", "Al 1.411 2.477 12.831", "Al 2.811 -0.030 12.839", "Al 4.276 2.520 12.835", "Mg 5.689 0.022 12.778", "Al 7.150 2.505 12.810", "Al 0.022 4.940 12.817", "Al 1.420 7.403 12.809", "Al 2.841 4.935 12.797", "Al 4.243 -2.510 12.777", "Al 5.708 4.944 12.801", "Al 7.154 -2.501 12.780"]}, "run_times": ["r²SCAN relaxation of the perfect crystal, in the DFT code (1 atoms): 9 s on 8 vCPUs (AMD EPYC).", "r²SCAN relaxation and single point of the perfect alloy, in the DFT code, 3 runs (72 atoms): 225 to 273 s each on 16 vCPUs (AMD EPYC).", "r²SCAN relaxation and single point of the alloy, slipped on one plane, in the DFT code, 18 runs (72 atoms): 178 to 361 s each on 16 vCPUs (AMD EPYC).", "PBEsol search for the perfect crystal's volume, in the DFT code (1 atoms): 4 s on 8 vCPUs (AMD EPYC).", "PBEsol single points on r²SCAN's structures, in the DFT code, 7 runs (72 atoms): 101 to 124 s each on 16 vCPUs (AMD EPYC).", "RPBE search for the perfect crystal's volume, in the DFT code (1 atoms): 5 s on 8 vCPUs (AMD EPYC).", "RPBE single points on r²SCAN's structures, in the DFT code, 7 runs (72 atoms): 104 to 118 s each on 16 vCPUs (AMD EPYC)."]}